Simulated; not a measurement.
{"film": "amorphous In–Ga–Zn oxide (In:Ga:Zn = 2:1:2)", "defect": "one H in an oxygen vacancy", "series": "Single H atoms in oxygen vacancies in amorphous In–Ga–Zn oxide (In:Ga:Zn = 2:1:2), from site to site", "method": "Plane-wave PAW DFT in our DFT code, at the one k-point (¼, ¼, ¼) and at the film's own fixed lattice. r²SCAN found the structures, with the middle of a smooth cutoff at 330 eV in the searches and then at 540 eV. HSE06, DD-PBE0 and HISS are single points at those structures, at 510 eV. DD-PBE0 has 1/ε∞ = 0.265 of exact exchange, by the film's calculated ε∞, and HISS is a double range-separated hybrid. An even number of electrons was relaxed without spin, and then tested for a lower magnetic state in r²SCAN, but in the hybrids only at saddles with a narrow gap. \"HSE06, relaxed\" is no single point, but has each structure converged again in HSE06. At each charge DFT relaxed starting structures about the site, and for a full shell that stayed there a learned potential proposed more. The lowest form at the site was taken, which needn't be the lowest in the cell. Where hops were searched, it then settled, step by step, into any lower minimum that it reaches with its electrons kept, either over less than 0.2 eV or, if that minimum is no hop away, by a way no higher than its lowest hop. Values are for the settled form unless they say otherwise. Only forms with the H on metal were searched, and a hydroxyl beside trapped electrons may lie lower. Further electrons count as the defect's if a metal within 4.2 Å of the H has a good share of them, so their trap may be a new bond beside it. Some starts at −1 moved metals or an O by 1 to 3 Å to make room for one, and how fast such a form arises is unknown. The learned potential followed up only the first round of those starts, and only where that gave a new or lower form. A hop moves an O or H by over 1.5 Å to another site, or changes what an H is bonded to. It keeps any trapped electrons at every minimum and saddle on its way, and in r²SCAN has a barrier back of at least 0.15 eV. Its barrier is r²SCAN's highest saddle over the start, with no zero-point energy or correction for images. Where it has several, those within 0.1 eV of that one were tested too, and some lower ones, as where its prefactor is large. Its rate adds the waiting time over any of them that lengthens the wait by a quarter or more in some method. An untested one may still be the slowest. A rate is along that one way, and counts no time in any minimum but the start. A hop's end may fall further. A single hop may be undone, so these aren't the activation energies of diffusion. Climbing-image nudged elastic bands (NEBs) ran towards the likeliest neighbouring minima. A saddle was sought at each hump, and any that converged was relaxed down both sides, until saddles, or NEBs with no hump, joined the two ends, or a few rounds had run. The lowest hops found are given, with each sort of end in turn. Rates are from harmonic transition-state theory with quantum modes and no thermal expansion, times Skodje and Truhlar's tunnelling factor for a parabolic barrier. A prefactor is one saddle's rate divided by exp(−barrier/kT), so it includes the zero-point energy, which the barrier leaves out. Every method's rate has r²SCAN's prefactor, in which any other mode within 15 cm⁻¹ of zero counts as 15. The modes are the whole cell's, at the lower cutoff. Structures and charges are r²SCAN's. In, Ga and Zn count as bonded to O within 2.65, 2.35 and 2.5 Å, and to H within 2.45, 2.2 and 2.25. A bond to O is broken or made if it passes that by 0.15 Å on both sides. Coordinates are in Å from the O, the vacant site, the H or the middle of two H.", "film's_making": "The film is modelled by 7 cubic, periodic and stoichiometric cells of 161 atoms, with no surface and no hydrogen of their own. A learned potential cooled each from a melt, at 10 K/ps from 1,900 to 700 K, at no pressure. 1 more of this film's cells was dropped for beginning to crystallise. r²SCAN relaxed the cells to zero pressure, though a cube keeps a shear stress of about 1 GPa, and aged them: it put a vacancy (neutral, and +2) or a proton at each O, or a hydride beside each metal atom, relaxed, undid that and relaxed again, and kept any form that was over 0.04 eV lower with no O–O or metal–metal bond. A wider search can still find lower ones. A sputtered or ALD film isn't made so, and its structure may differ.", "known_errors": "At 34 sites r²SCAN's search was repeated with twice the effort and another seed. Of their 50 lowest barriers, 37 stayed within 0.05 eV. The rest moved by a median of 24%, and three several-fold, mostly as the defect began in another form. At the full cutoff and with opposite finite differences, 12 hops' r²SCAN prefactors moved by 0.08 of a decade (root mean square; 20%), but the harmonic approximation itself wasn't tested. Converged again in cells eight times as large, in r²SCAN at the lower cutoff, 61 barriers moved by 0.10 eV (root mean square; 12% of their mean), and most where the defect rearranges the film widely. Nine more had saddles whose filled level lay over r²SCAN's conduction edge or within 0.3 eV of it, and at least four of those ionised. Even with their electrons kept at the defect, the nine fell by 25% on average (17% in HSE06 at those structures), and two by over 75%. At the same structures, 31 r²SCAN barriers differed in VASP by 0.05 eV (root mean square; 6%). Against the RPA at the same structures, 36 barriers of defects with H were on average 12% lower in r²SCAN, and 7 to 8% in HSE06 and DD-PBE0, while HISS's scattered by 12%. For 24 of bare vacancies, the root mean square difference was 5% in HSE06 and DD-PBE0, 10% in r²SCAN and 14% in HISS.", "lab_check": "We found no measured barrier or rate that is known to be this defect's, so these values are unchecked. Models of films' anneals and transistors' drift that were built on like calculations have missed their tests against measurements.", "cell": {"atoms": "In28 Ga14 Zn28 O91", "side_Å": 12.71, "film's_density_g/cm³": 6.03}, "site": "cell 2, site 97 (InGaZn), an O that was chosen at random, apart from its cell's others", "charges": [{"charge": "+1", "start": {"vacant_O_site_in_the_perfect_film": {"its_metals_(and_how_many_O_each_has)": "Ga at 1.80 Å (5 O), Zn at 1.94 Å (4 O), In at 2.08 Å (6 O)", "Bader_charge_e": -1.31, "electron's_potential_energy_over_the_mean_at_O_eV": 0.43}, "hydrogen_is": "H on metal", "hydrogen": [{"nearest_O_Å": 2.753, "its_metals": "Ga at 1.68 Å (4 O), Zn at 1.94 Å (3 O), In at 2.36 Å (5 O)", "Bader_charge_e": -0.46}]}, "search": "36 relaxations at neighbouring places, 32 NEBs and 35 saddles", "ionising": "It can give electrons to the conduction band, as it becomes a hydroxyl. In r²SCAN the lowest such way found has its top 1.57 eV over the start. That is only an upper bound, and has no rate, since the band lies well over its true edge at this k-point.", "hops": [{"hop": "from H on metal to a hydroxyl", "saddles_on_the_way": 1, "H_moves_Å": [2.02], "film's_change": {"furthest_move": "In by 0.28 Å"}, "saddle": {"its_unstable_mode_moves_most": "H", "hydrogen": [{"nearest_O_Å": 1.521, "its_metals": "Ga at 1.78 Å (3 O), Zn at 2.00 Å (3 O)", "Bader_charge_e": -0.11}], "atoms_within_3.5_Å_of_the_moving_H_xyz": "H 0.00 0.00 0.00; O -0.90 -1.08 -0.57; Ga 1.51 -0.33 0.89; Zn -0.59 1.52 1.15; O 1.35 -2.19 0.80; In -1.31 -0.29 -2.42; O -2.03 0.47 1.88; O 0.78 -0.34 2.82; Zn -2.95 -0.45 0.31; O -1.06 1.74 -2.27; In 0.29 2.86 -1.11; In -0.12 -3.10 -0.50; O 2.99 -0.42 -0.96; O -1.63 2.91 0.12; Zn -1.08 -0.55 3.27", "imaginary_wavenumber_cm⁻¹": 1172}, "end": {"hydrogen_is": "a hydroxyl", "hydrogen": [{"nearest_O_Å": 0.972, "next_O_Å": 2.34, "between_those_O_Å": 2.8, "nearest_O's_metals": "In at 2.11 Å (4 O), In at 2.20 Å (6 O)", "Bader_charge_e": 0.53}], "trapped_electrons": {"of_the_highest_filled_level": "Ga with 3 O has 17% (and gains 0.69 e), Zn with 3 O has 12% (and gains 0.35 e), In with 5 O has 7% (and gains 0.25 e)", "closest_of_those_metals": "Zn–In at 2.64 Å, against 2.84 in the perfect film"}}, "end_over_the_start_eV": {"r²SCAN": -0.28, "HSE06": -0.35, "DD-PBE0": -0.34, "HISS": -0.27, "HSE06, relaxed": -0.35}, "barrier_eV": {"r²SCAN": 0.82, "HSE06": 0.88, "DD-PBE0": 0.9, "HISS": 1.06, "HSE06, relaxed": 0.87}, "barrier's_range_across_methods": {"eV": 0.24, "percent_of_their_mean": 27}, "zero-point_change_eV": -0.06, "rates": {"100 °C": {"prefactor_THz": 130.0, "log10_of_the_rate_per_second": {"r²SCAN": 3.1, "HSE06": 2.2, "DD-PBE0": 1.9, "HISS": -0.2, "HSE06, relaxed": 2.4}, "range_in_decades": 3.3, "H's_rate_over_D's": 3.0}, "250 °C": {"prefactor_THz": 53.0, "log10_of_the_rate_per_second": {"r²SCAN": 5.9, "HSE06": 5.3, "DD-PBE0": 5.0, "HISS": 3.5, "HSE06, relaxed": 5.4}, "range_in_decades": 2.3, "H's_rate_over_D's": 2.0}, "400 °C": {"prefactor_THz": 39.0, "log10_of_the_rate_per_second": {"r²SCAN": 7.5, "HSE06": 7.0, "DD-PBE0": 6.8, "HISS": 5.7, "HSE06, relaxed": 7.1}, "range_in_decades": 1.8, "H's_rate_over_D's": 1.7}}}, {"hop": "H moves among the metals", "saddles_on_the_way": 3, "H_moves_Å": [2.38], "film's_change": {"furthest_move": "O by 0.90 Å", "move_over_0.5_Å": "2 O", "bonds_broken": "1 Ga–O and 2 Zn–O", "bonds_made": "1 In–O, 1 Ga–O and 1 Zn–O"}, "saddle": {"its_unstable_mode_moves_most": "H", "hydrogen": [{"nearest_O_Å": 2.471, "its_metals": "In at 2.15 Å (5 O), In at 2.23 Å (5 O), In at 2.37 Å (5 O)", "Bader_charge_e": -0.48}], "atoms_within_3.5_Å_of_the_moving_H_xyz": "H 0.00 0.00 0.00; In -1.59 0.70 -1.27; In 1.93 0.80 -0.77; In 0.01 1.87 1.45; O 0.40 0.57 -2.37; O -0.81 2.42 -0.40; O -1.55 0.65 2.05; O 0.92 -1.91 1.62; Ga -0.50 -2.81 0.50; O 0.90 -2.77 -0.88; O 1.82 2.40 0.59; Zn -2.82 -0.52 1.23; O 1.20 0.68 2.96; In -0.33 -0.81 3.19; O -1.60 -2.10 2.00; O 2.62 -0.94 -1.90; O 3.37 -0.24 0.59; Ga 1.09 -1.07 -3.07", "imaginary_wavenumber_cm⁻¹": 401}, "end": {"hydrogen_is": "H on metal", "hydrogen": [{"nearest_O_Å": 2.506, "its_metals": "In at 1.83 Å (5 O), In at 2.07 Å (5 O)", "Bader_charge_e": -0.44}]}, "end_over_the_start_eV": {"r²SCAN": 0.72, "HSE06": 0.67, "DD-PBE0": 0.66, "HISS": 0.62, "HSE06, relaxed": 0.61}, "barrier_eV": {"r²SCAN": 0.92, "HSE06": 0.83, "DD-PBE0": 0.82, "HISS": 0.77, "HSE06, relaxed": 0.82}, "barrier's_range_across_methods": {"eV": 0.15, "percent_of_their_mean": 18}, "zero-point_change_eV": -0.02, "rates": {"100 °C": {"prefactor_THz": 9.2, "log10_of_the_rate_per_second": {"r²SCAN": 0.6, "HSE06": 1.7, "DD-PBE0": 1.9, "HISS": 2.6, "HSE06, relaxed": 1.9}, "range_in_decades": 2.0, "H's_rate_over_D's": 1.9}, "250 °C": {"prefactor_THz": 7.8, "log10_of_the_rate_per_second": {"r²SCAN": 4.1, "HSE06": 4.9, "DD-PBE0": 5.0, "HISS": 5.5, "HSE06, relaxed": 5.0}, "range_in_decades": 1.4, "H's_rate_over_D's": 1.6}, "400 °C": {"prefactor_THz": 7.2, "log10_of_the_rate_per_second": {"r²SCAN": 6.0, "HSE06": 6.6, "DD-PBE0": 6.7, "HISS": 7.1, "HSE06, relaxed": 6.7}, "range_in_decades": 1.1, "H's_rate_over_D's": 1.5}}}, {"hop": "from H on metal to a hydroxyl", "saddles_on_the_way": 3, "H_moves_Å": [2.5], "film's_change": {"furthest_move": "Ga by 1.06 Å", "move_over_0.5_Å": "1 Ga and 1 O", "bonds_broken": "2 Ga–O and 1 Zn–O", "bonds_made": "1 Ga–O and 1 Zn–O"}, "saddle": {"its_unstable_mode_moves_most": "H", "hydrogen": [{"nearest_O_Å": 1.519, "its_metals": "Ga at 1.70 Å (3 O), Zn at 1.92 Å (3 O)", "Bader_charge_e": -0.1}], "atoms_within_3.5_Å_of_the_moving_H_xyz": "H 0.00 0.00 0.00; O 0.06 -0.54 1.42; Ga 0.41 -0.75 -1.46; Zn -1.32 1.36 -0.32; In 1.05 1.20 2.05; O -0.15 2.50 0.72; Zn -1.82 -0.74 1.78; O 0.60 -2.49 -0.80; O -2.74 0.25 0.33; O 2.73 0.39 0.34; Zn 0.70 -2.62 1.16; O -1.11 -1.35 -2.42; O 2.10 -0.68 -2.46", "imaginary_wavenumber_cm⁻¹": 1063}, "end": {"hydrogen_is": "a hydroxyl", "hydrogen": [{"nearest_O_Å": 0.973, "next_O_Å": 1.99, "between_those_O_Å": 2.83, "nearest_O's_metals": "Zn at 1.94 Å (4 O), In at 2.14 Å (6 O), Zn at 2.49 Å (5 O)", "Bader_charge_e": 0.57}], "trapped_electrons": {"of_the_highest_filled_level": "Ga with 3 O has 20% (and gains 0.76 e), Zn with 3 O has 12% (and gains 0.32 e), In with 5 O has 6% (and gains 0.23 e)", "closest_of_those_metals": "Zn–In at 2.65 Å, against 2.84 in the perfect film"}}, "end_over_the_start_eV": {"r²SCAN": 0.18, "HSE06": 0.1, "DD-PBE0": 0.1, "HISS": 0.14, "HSE06, relaxed": 0.08}, "barrier_eV": {"r²SCAN": 1.29, "HSE06": 1.35, "DD-PBE0": 1.37, "HISS": 1.47, "HSE06, relaxed": 1.34}, "barrier's_range_across_methods": {"eV": 0.18, "percent_of_their_mean": 13}, "zero-point_change_eV": -0.02, "rates": {"100 °C": {"prefactor_THz": 9.0, "log10_of_the_rate_per_second": {"r²SCAN": -4.5, "HSE06": -5.2, "DD-PBE0": -5.5, "HISS": -7.0, "HSE06, relaxed": -5.2}, "range_in_decades": 2.5, "H's_rate_over_D's": 2.3}, "250 °C": {"prefactor_THz": 5.5, "log10_of_the_rate_per_second": {"r²SCAN": 0.3, "HSE06": -0.2, "DD-PBE0": -0.4, "HISS": -1.5, "HSE06, relaxed": -0.2}, "range_in_decades": 1.7, "H's_rate_over_D's": 1.7}, "400 °C": {"prefactor_THz": 4.6, "log10_of_the_rate_per_second": {"r²SCAN": 3.0, "HSE06": 2.6, "DD-PBE0": 2.4, "HISS": 1.6, "HSE06, relaxed": 2.6}, "range_in_decades": 1.4, "H's_rate_over_D's": 1.6}}}]}], "note_on_the_runs": "A run of rough relaxations has up to four, with the time of all and the steps of the longest.", "run_times": ["rough r²SCAN relaxations of a search, in our DFT code, 9 runs (161 atoms): 265 to 541 s each on 8 vCPUs (AMD EPYC, Intel Xeon).", "rough r²SCAN bands, with their saddles and descents, in our DFT code, 32 runs (161 atoms): 99 to 1,523 s each on 8 vCPUs (AMD EPYC, Intel Xeon).", "r²SCAN saddle search and single point, in our DFT code, 4 runs (161 atoms): 175 to 265 s each on 8 vCPUs (AMD EPYC, Intel Xeon).", "single points in HSE06, DD-PBE0, HISS, with the search for lower states, in our DFT code, 6 runs (161 atoms): 35 to 40 s each on one H200.", "HSE06 saddle search and single point, in our DFT code, 3 runs (161 atoms): 28 to 42 s each on one H200.", "r²SCAN relaxation and single point, in our DFT code, 3 runs (161 atoms): 143 to 261 s each on 8 vCPUs (AMD EPYC, Intel Xeon).", "HSE06 relaxation and single point, in our DFT code, 3 runs (161 atoms): 20 to 21 s each on one H200.", "the whole cell's rough r²SCAN force constants, by finite differences, in our DFT code, 4 runs (161 atoms): 146 to 154 s each on one H200."]}